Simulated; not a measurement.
{"subject": "Diffusion of Mo along the coincidence interface of Rh(111) with Ti-terminated TiN(111)", "series": ["Solutes and the host's own atoms diffusing along the coincidence interface of Rh(111) with Ti-terminated TiN(111), in which the moving element changes", "Diffusion of Mo along interfaces of Rh (fcc), in which the liner or cap changes"], "method": "Plane-wave PAW r²SCAN, at a cutoff of 510 eV, with no spin–orbit coupling, zero-point energy, tunnelling or entropy. The periodic cell has 187 sites and one defect, 10.7 Å from its images. Its size is fixed, as are the atoms at its second interface, 13.2 Å away through the Rh and 9.4 Å on the other side. The perfect crystal's cell has 108 sites, and meshes that are about as dense. A learned potential proposed the defect's forms and the hops between them, some of several atoms at once, from 4.5 Å into the Rh, where heights are negative, to 1.0 Å beyond the interface. The guest wasn't tried on the sites of the TiN or inside that, where it may lie lower. An optimiser of ours then relaxed on r²SCAN's forces the forms that might be lowest, and the forms and saddles of the lowest routes, aiming at 0.03 eV/Å, on 4 k-points and with a Gaussian smearing of 0.25 eV. Those runs had no spin. It passed by those of the host's hops that the potential, corrected by the case's DFT results, put about 0.3 eV or more under their route's top. Hops in which atoms pass from site to site in a ring round the cell were left out. Each relaxed hop was traced from end to end, in steps that move no atom by more than about 1 Å, so a short one may have no points but its ends and its top. No frequencies were calculated. Each energy is a single point on 25 k-points, with a search for lower electronic states, extrapolated from a smearing of 0.15 eV. There the program solves a few k-points and interpolates to the rest, and the search's trials take a coarser mesh. The other methods are such single points on r²SCAN's deciding structures, on 25 k-points, scaled to their own volume of Rh: PBEsol (480 eV, lengths × 0.9943) and RPBE (480 eV, lengths × 1.0142). Lengths, charges and moments are r²SCAN's. A route is a chain of hops that carries Mo on without end, at least partly along the named direction, and its migration barrier is its highest point over that defect's lowest form. A guest and its vacancy or extra atom travel together, within about half the cell's width, so routes on which they part are left out. Each activation energy counts from the lowest state in its own cell, so where the interface binds the mover it can have a higher one than the crystal and still carry more. An activation energy adds the cost of forming that defect from the lowest state of Mo in the same cell, with the host's atoms taken from or given to the perfect crystal.", "known_errors": "In random cases without a gap, a second search, twice as hard and on another potential, changed the easiest direction's value by 0.03 eV on average (2% of the mean value), and by over 0.1 eV in 4 of 32, and the other direction's by 0.02 eV on average (1% of the mean value), and by over 0.1 eV in 3 of 32. In tests, mostly of metals' grain boundaries, a new search in a cell of about twice the area changed the easiest direction's value by 0.15 eV on average (8% of the mean value), and by over 0.1 eV in 7 of 12, and the other direction's by 0.13 eV on average (6% of the mean value), and by over 0.1 eV in 3 of 11. One ordered boundary or interface at 0 K isn't a real one, which is more disordered and has many routes.", "lab_check": "This sort missed its lab check, of activation energies along wires' interfaces. Differences between liners or caps were off by 0.39 eV, or 128% of their measured size. Real liners and caps are often amorphous, and ours are crystals.", "clean_interface": {"method": "r²SCAN", "surface_cells_of_wire_and_partner": [16, 13], "angle_between_their_shortest_lattice_vectors_deg": 13.9, "wire_strain_percent": 0, "partner_principal_strains_percent": [-0.4, -0.4], "wire_thickness_A": 13.2, "partner_thickness_A": 9.4, "wire_atoms_in_a_full_layer": 16, "wire_atoms_added_at_the_interface": 0, "wires_outer_layers": [{"atoms": 16, "spacing_from_the_partners_first_layer_A": 2.15}], "pairs_across_the_interface": {"Rh-N": {"shortest_A": 3.32}, "Rh-Ti": {"shortest_A": 2.34, "within_3.62_A": {"pairs_per_nm2": 54.0, "mean_A": 2.91}}}, "work_of_separation_J_m2": 5.56, "work_of_parting_one_layer_within_the_wire_J_m2": 3.4, "found_by": "learned potentials' searches over translations and the number of the wire's atoms, with the lowest forms relaxed in r²SCAN. The orientation and termination were chosen, and the interface was kept sharp."}, "doubts": ["Some of these results are doubtful; see the notes after them."], "in_the_perfect_crystal": [{"defect": "Mo on a site", "searched": {"PET-MAD": {"starts": 5, "forms": 1}, "r²SCAN": {"forms": 1}}, "forms": [{"form": "A", "Mo": {"neighbours_A": {"Rh": [2.67, 2.67, 2.67, 2.67, 2.67, 2.67, 2.67, 2.67, 2.67, 2.67, 2.67, 2.67]}, "next_atom_beyond_those_A": 3.8, "Voronoi_volume_A3": 13.5, "from_the_nearest_Rh_site_A": 0.0, "Bader_charge_e": 1.08}, "over_the_lowest_form_eV": {"r²SCAN": 0.0}}], "lowest_form_over_the_lowest_state_of_Mo_here_eV": {"r²SCAN": 0.0, "PBEsol": 0.0, "RPBE": 0.0}}, {"defect": "Mo in place of Rh, with one Rh vacancy", "searched": {"PET-MAD": {"starts": 20, "forms": 6, "paths": 12}, "r²SCAN": {"forms": 3, "paths": 2}}, "forms": [{"form": "A", "Mo": {"neighbours_A": {"Rh": [2.65, 2.65, 2.65, 2.65, 2.67, 2.67, 2.68, 2.69, 2.69, 2.69, 2.69, 2.72]}, "next_atom_beyond_those_A": 3.77, "Voronoi_volume_A3": 13.5, "from_the_nearest_Rh_site_A": 0.04, "Bader_charge_e": 1.09}, "emptiest_Rh_site_before_it_was_emptied": {"neighbours_A": {"Rh": [2.69, 2.69, 2.69, 2.69, 2.69, 2.69, 2.69, 2.69, 2.69, 2.69, 2.69, 2.69]}, "next_atom_beyond_those_A": 3.8, "Voronoi_volume_A3": 13.7}, "nearest_atom_to_that_site_now_A": 2.64, "Mo_to_that_A": 5.33, "over_the_lowest_form_eV": {"r²SCAN": 0.0}}, {"form": "B", "Mo": {"neighbours_A": {"Rh": [2.67, 2.67, 2.67, 2.67, 2.67, 2.67, 2.67, 2.67, 2.67, 2.67, 2.67, 2.68]}, "next_atom_beyond_those_A": 3.8, "Voronoi_volume_A3": 13.5, "from_the_nearest_Rh_site_A": 0.0, "Bader_charge_e": 1.09}, "emptiest_Rh_site_before_it_was_emptied": {"neighbours_A": {"Rh": [2.69, 2.69, 2.69, 2.69, 2.69, 2.69, 2.69, 2.69, 2.69, 2.69, 2.69, 2.69]}, "next_atom_beyond_those_A": 3.8, "Voronoi_volume_A3": 13.7}, "nearest_atom_to_that_site_now_A": 2.63, "Mo_to_that_A": 7.11, "over_the_lowest_form_eV": {"r²SCAN": 0.04}}, {"form": "C", "Mo": {"neighbours_A": {"Rh": [2.62, 2.62, 2.62, 2.62, 2.67, 2.67, 2.68, 2.7, 2.7, 2.7, 2.7]}, "next_atom_beyond_those_A": 3.74, "Voronoi_volume_A3": 14.3, "from_the_nearest_Rh_site_A": 0.05, "Bader_charge_e": 1.08}, "emptiest_Rh_site_before_it_was_emptied": {"neighbours_A": {"Rh": [2.69, 2.69, 2.69, 2.69, 2.69, 2.69, 2.69, 2.69, 2.69, 2.69, 2.69, 2.69]}, "next_atom_beyond_those_A": 3.8, "Voronoi_volume_A3": 13.7}, "nearest_atom_to_that_site_now_A": 2.63, "Mo_to_that_A": 2.64, "over_the_lowest_form_eV": {"r²SCAN": 0.15}}], "lowest_form_over_the_lowest_state_of_Mo_here_eV": {"r²SCAN": 1.73, "PBEsol": 1.97, "RPBE": 1.63}, "main_hops": [{"hop": 1, "between_forms": ["C", "C"], "atoms_that_move_A": [["Mo", 2.59]], "Mo_at_the_top": {"neighbours_A": {"Rh": [2.42, 2.42, 2.42, 2.43, 2.91, 2.91, 2.93, 2.93]}, "next_atom_beyond_those_A": 3.53, "Voronoi_volume_A3": 16.9, "Bader_charge_e": 1.09}, "top_over_its_two_ends_eV": {"r²SCAN": [2.05, 2.05]}, "top_over_the_lowest_form_eV": {"r²SCAN": 2.2}}], "lowest_route_in_any_direction": {"hops_in_a_repeat": 4, "repeat_A": 2.69, "highest_hop": 1, "migration_barrier_eV": {"r²SCAN": 2.2, "PBEsol": 2.26, "RPBE": 2.06}}}, {"defect": "Mo as an interstitial, or on a site beside an interstitial Rh atom", "not_calculated": "The learned potential put this defect's forms, and any routes that it found, over 1 eV above another's."}], "at_the_interface": [{"defect": "Mo on a site", "searched": {"PET-MAD": {"starts": 28, "forms": 12}, "r²SCAN": {"forms": 6}}, "forms": [{"form": "A", "Mo": {"height_A": -3.34, "neighbours_A": {"Rh": [2.63, 2.64, 2.65, 2.65, 2.66, 2.66, 2.66, 2.68, 2.68, 2.73, 2.77, 2.79]}, "next_atom_beyond_those_A": 3.79, "Voronoi_volume_A3": 13.7, "from_the_nearest_Rh_site_A": 0.01, "Bader_charge_e": 1.05}, "over_the_lowest_form_eV": {"r²SCAN": 0.0}}, {"form": "B", "Mo": {"height_A": -3.32, "neighbours_A": {"Rh": [2.63, 2.65, 2.65, 2.66, 2.67, 2.67, 2.68, 2.71, 2.71, 2.73, 2.75, 2.78]}, "next_atom_beyond_those_A": 3.78, "Voronoi_volume_A3": 13.8, "from_the_nearest_Rh_site_A": 0.01, "Bader_charge_e": 1.04}, "over_the_lowest_form_eV": {"r²SCAN": 0.03}}, {"form": "C", "Mo": {"height_A": -3.35, "neighbours_A": {"Rh": [2.62, 2.64, 2.65, 2.66, 2.66, 2.66, 2.67, 2.67, 2.7, 2.71, 2.75, 2.81]}, "next_atom_beyond_those_A": 3.76, "Voronoi_volume_A3": 13.6, "from_the_nearest_Rh_site_A": 0.01, "Bader_charge_e": 1.05}, "over_the_lowest_form_eV": {"r²SCAN": 0.05}}], "lowest_form_over_the_lowest_state_of_Mo_here_eV": {"r²SCAN": 0.0, "PBEsol": 0.0, "RPBE": 0.0}}, {"defect": "Mo in place of Rh, with one Rh vacancy", "searched": {"PET-MAD": {"starts": 292, "forms": 267, "paths": 257}, "r²SCAN": {"forms": 22, "paths": 15, "further_tops_looked_at": 3}}, "forms": [{"form": "A", "Mo": {"height_A": -3.32, "neighbours_A": {"Rh": [2.64, 2.65, 2.65, 2.65, 2.67, 2.67, 2.68, 2.69, 2.7, 2.74, 2.77, 2.78]}, "next_atom_beyond_those_A": 3.76, "Voronoi_volume_A3": 13.8, "from_the_nearest_Rh_site_A": 0.01, "Bader_charge_e": 1.07}, "emptiest_Rh_site_before_it_was_emptied": {"height_A": -3.38, "neighbours_A": {"Rh": [2.65, 2.65, 2.65, 2.68, 2.68, 2.68, 2.69, 2.69, 2.69, 2.71, 2.71, 2.71]}, "next_atom_beyond_those_A": 3.77, "Voronoi_volume_A3": 13.7}, "nearest_atom_to_that_site_now_A": 2.55, "Mo_to_that_A": 5.35, "over_the_lowest_form_eV": {"r²SCAN": 0.0}}, {"form": "B", "Mo": {"height_A": -3.33, "neighbours_A": {"Rh": [2.59, 2.62, 2.62, 2.65, 2.66, 2.67, 2.69, 2.7, 2.74, 2.75, 2.78]}, "next_atom_beyond_those_A": 3.74, "Voronoi_volume_A3": 14.6, "from_the_nearest_Rh_site_A": 0.02, "Bader_charge_e": 1.04}, "emptiest_Rh_site_before_it_was_emptied": {"height_A": -3.33, "neighbours_A": {"Rh": [2.66, 2.67, 2.67, 2.67, 2.67, 2.69, 2.69, 2.69, 2.7, 2.73, 2.77, 2.79]}, "next_atom_beyond_those_A": 3.79, "Voronoi_volume_A3": 13.9}, "nearest_atom_to_that_site_now_A": 2.61, "Mo_to_that_A": 2.66, "over_the_lowest_form_eV": {"r²SCAN": 0.38}}, {"form": "C", "Mo": {"height_A": -3.33, "neighbours_A": {"Rh": [2.62, 2.62, 2.63, 2.65, 2.66, 2.66, 2.67, 2.67, 2.73, 2.74, 2.8]}, "next_atom_beyond_those_A": 3.76, "Voronoi_volume_A3": 14.6, "from_the_nearest_Rh_site_A": 0.02, "Bader_charge_e": 1.04}, "emptiest_Rh_site_before_it_was_emptied": {"height_A": -3.33, "neighbours_A": {"Rh": [2.66, 2.67, 2.67, 2.67, 2.67, 2.69, 2.69, 2.69, 2.7, 2.73, 2.77, 2.79]}, "next_atom_beyond_those_A": 3.79, "Voronoi_volume_A3": 13.9}, "nearest_atom_to_that_site_now_A": 2.58, "Mo_to_that_A": 2.66, "over_the_lowest_form_eV": {"r²SCAN": 0.39}}], "lowest_form_over_the_lowest_state_of_Mo_here_eV": {"r²SCAN": 1.27, "PBEsol": 1.51, "RPBE": 1.22}, "main_hops": [{"hop": 1, "between_forms": ["one that isn't listed", "one that isn't listed"], "atoms_that_move_A": [["Mo", 2.72]], "Mo_at_the_top": {"height_A": -3.42, "neighbours_A": {"Rh": [2.4, 2.4, 2.52, 2.58, 2.78, 2.79, 2.79, 2.81]}, "next_atom_beyond_those_A": 3.48, "Voronoi_volume_A3": 16.7, "Bader_charge_e": 1.03}, "top_over_the_lowest_form_eV": {"r²SCAN": 2.25}}, {"hop": 2, "between_forms": ["one that isn't listed", "one that isn't listed"], "atoms_that_move_A": [["Mo", 2.62]], "Mo_at_the_top": {"height_A": -3.33, "neighbours_A": {"Rh": [2.4, 2.44, 2.48, 2.54, 2.72, 2.9, 2.92, 3.01]}, "next_atom_beyond_those_A": 3.44, "Voronoi_volume_A3": 17.1, "Bader_charge_e": 1.03}, "top_over_the_lowest_form_eV": {"r²SCAN": 2.28}}, {"hop": 3, "between_forms": ["B", "C"], "atoms_that_move_A": [["Mo", 2.65]], "Mo_at_the_top": {"height_A": -3.3, "neighbours_A": {"Rh": [2.41, 2.42, 2.44, 2.52, 2.91, 2.92, 2.93, 2.99]}, "next_atom_beyond_those_A": 3.48, "Voronoi_volume_A3": 17.3, "Bader_charge_e": 1.03}, "top_over_its_two_ends_eV": {"r²SCAN": [1.91, 1.91]}, "top_over_the_lowest_form_eV": {"r²SCAN": 2.3}}], "lowest_route_along_[-101]": {"hops_in_a_repeat": 17, "repeat_A": {"[-101]": 10.75, "[1-21]": 0.0}, "highest_hop": 3, "migration_barrier_eV": {"r²SCAN": 2.3, "PBEsol": 2.34, "RPBE": 2.13}}, "lowest_route_along_[1-21]": {"hops_in_a_repeat": 17, "repeat_A": {"[-101]": 5.38, "[1-21]": 9.31}, "highest_hop": 3, "migration_barrier_eV": {"r²SCAN": 2.3, "PBEsol": 2.34, "RPBE": 2.13}}}, {"defect": "Mo as an interstitial, or on a site beside an interstitial Rh atom", "not_calculated": "The learned potential put this defect's forms, and any routes that it found, over 1 eV above another's."}], "result": {"in the perfect crystal": {"carried_in_r²SCAN_by": "Mo in place of Rh, with one Rh vacancy", "activation_energy_eV": {"r²SCAN": 3.93, "PBEsol": 4.23, "RPBE": 3.69}}, "along [-101]": {"carried_in_r²SCAN_by": "Mo in place of Rh, with one Rh vacancy", "activation_energy_eV": {"r²SCAN": 3.57, "PBEsol": 3.85, "RPBE": 3.35}}, "along [1-21]": {"carried_in_r²SCAN_by": "Mo in place of Rh, with one Rh vacancy", "activation_energy_eV": {"r²SCAN": 3.57, "PBEsol": 3.85, "RPBE": 3.35}}, "segregation_energy_eV_negative_if_bound": {"r²SCAN": 0.23, "PBEsol": 0.16, "RPBE": 0.18}, "easiest_top_over_the_lowest_state_in_the_perfect_crystal_eV": {"r²SCAN": 3.79, "PBEsol": 4.01, "RPBE": 3.53}, "easiest_direction_less_the_perfect_crystal_eV": {"r²SCAN": -0.36, "PBEsol": -0.38, "RPBE": -0.33}, "agreement": "The methods agree on the sign. In r²SCAN, PBEsol and RPBE the activation energy is lower along the interface. They span 0.05 eV, or 13% of the largest.", "with_the_segregation_energy_counted": {"about": "That difference plus the segregation energy is the change in the activation energy of the flux of Mo, while it's dilute and in equilibrium with the perfect crystal. A strongly bound one soon fills its sites, and then gains less.", "easiest_direction_less_the_perfect_crystal_eV": {"r²SCAN": -0.14, "PBEsol": -0.22, "RPBE": -0.15}, "agreement": "The methods agree on the sign. In r²SCAN, PBEsol and RPBE that flux has a lower activation energy along the interface. They span 0.08 eV, or 36% of the largest."}, "log10_rates": {"about": "The common logarithm of (kT/h) exp(−E/kT), per second, with that activation energy as E. The prefactor is assumed, and entropies and correlation are left out, so it may be off by a few powers of ten.", "at_100_C": {"easiest direction": {"r²SCAN": -35.3, "PBEsol": -39.1, "RPBE": -32.4, "spread": 6.7}, "perfect crystal": {"r²SCAN": -40.2, "PBEsol": -44.2, "RPBE": -36.9, "spread": 7.3}}, "at_400_C": {"easiest direction": {"r²SCAN": -13.6, "PBEsol": -15.7, "RPBE": -11.9, "spread": 3.8}, "perfect crystal": {"r²SCAN": -16.3, "PBEsol": -18.5, "RPBE": -14.5, "spread": 4.0}}}}, "structures": {"of": "Mo in place of Rh, with one Rh vacancy, at the interface, relaxed in r²SCAN", "cell_A": [[10.7495, 0.0, 0.0], [-5.3747, 9.3093, 0.0], [5.3747, -3.1031, 22.6404]], "interface_at_z_A": 11.32, "symbols": "N N N N N N N N N N N N N Ti Ti Ti Ti Ti Ti Ti Ti Ti Ti Ti Ti Ti Rh Rh Rh Rh Rh Rh Rh Rh Rh Rh Rh Rh Rh Rh Rh Rh Ti Ti Ti Ti Ti Ti Ti Ti Ti Ti Ti Ti Ti N N N N N N N N N N N N N Ti Ti Ti Ti Ti Ti Ti Ti Ti Ti Ti Ti Ti N N N N N N N N N N N N N Ti Ti Ti Ti Ti Ti Ti Ti Ti Ti Ti Ti Ti Rh Rh Rh Rh Rh Rh Rh Rh Rh Rh Rh Rh Rh Rh Rh Rh Rh Rh Rh Rh Rh Rh Rh Rh Rh Rh Rh Rh Rh Rh Rh Rh Rh Rh Rh Rh Rh Rh Rh Rh Rh Rh Rh Rh Rh Rh Rh Rh Rh Rh Rh Rh Rh Rh Rh Rh Rh Rh Rh Rh Rh Rh Rh Rh Rh Rh Rh Rh Rh Rh Rh Rh Rh Rh Rh Rh Rh Rh Mo", "lowest_form_A": [[9.93, 3.37, 18.46], [12.0, 1.18, 18.49], [2.04, 4.05, 18.47], [14.06, -0.97, 18.46], [4.16, 1.89, 18.52], [4.92, 4.77, 18.52], [-0.01, 6.21, 18.44], [6.21, -0.24, 18.47], [7.03, 2.67, 18.52], [7.85, 5.52, 18.47], [8.24, -2.38, 18.46], [9.1, 0.5, 18.49], [11.13, -1.67, 18.49], [8.7, 2.19, 19.66], [10.74, 0.0, 19.64], [11.54, 2.84, 19.67], [12.8, -2.11, 19.67], [2.91, 0.68, 19.66], [3.64, 3.53, 19.66], [9.51, 5.06, 19.66], [4.99, -1.45, 19.66], [5.87, 1.4, 19.66], [6.59, 4.39, 19.66], [1.61, 5.72, 19.66], [7.88, -0.72, 19.67], [4.5, 6.45, 19.66], [-0.01, 6.21, 21.76], [3.95, -0.75, 21.79], [2.63, 1.65, 21.8], [1.39, 3.95, 21.79], [2.73, 6.26, 21.79], [6.63, -0.76, 21.79], [5.28, 1.58, 21.92], [4.09, 3.95, 21.92], [5.47, 6.21, 21.8], [9.43, -0.79, 21.76], [8.0, 1.46, 21.8], [6.73, 3.8, 21.92], [8.09, 6.13, 21.79], [12.08, -0.73, 21.76], [10.71, 1.54, 21.76], [9.42, 3.81, 21.79], [7.4, 7.14, 12.4], [9.49, 4.92, 12.34], [4.88, -1.38, 12.35], [0.85, 2.86, 12.4], [1.73, 5.77, 12.35], [7.83, -0.67, 12.39], [2.84, 0.74, 12.39], [3.76, 3.6, 12.41], [4.57, 6.47, 12.39], [10.73, -0.0, 12.41], [5.76, 1.46, 12.41], [6.6, 4.26, 12.4], [8.68, 2.11, 12.38], [-1.67, 6.66, 13.51], [0.43, 4.55, 13.51], [1.21, 7.42, 13.51], [2.5, 2.39, 13.59], [3.31, 5.26, 13.58], [9.49, -1.17, 13.57], [4.52, 0.25, 13.57], [5.36, 3.11, 13.62], [6.18, 5.95, 13.59], [12.39, -0.49, 13.57], [7.42, 0.98, 13.6], [8.26, 3.81, 13.58], [10.35, 1.68, 13.57], [7.85, 5.49, 14.76], [9.92, 3.35, 14.76], [-0.01, 6.21, 14.71], [11.99, 1.19, 14.79], [2.06, 4.07, 14.76], [2.88, 6.94, 14.76], [3.29, -0.96, 14.76], [4.13, 1.9, 14.78], [4.94, 4.78, 14.79], [11.14, -1.67, 14.79], [6.18, -0.23, 14.76], [7.02, 2.64, 14.79], [9.09, 0.5, 14.79], [9.51, 5.02, 16.0], [11.58, 2.87, 16.02], [1.64, 5.74, 16.0], [2.89, 0.71, 16.03], [3.71, 3.58, 16.04], [4.53, 6.45, 16.03], [4.95, -1.43, 16.0], [5.78, 1.44, 16.04], [6.6, 4.3, 16.04], [12.8, -2.15, 16.02], [7.84, -0.7, 16.02], [8.68, 2.16, 16.03], [10.74, 0.0, 16.03], [8.26, 3.83, 17.28], [10.34, 1.68, 17.27], [0.41, 4.54, 17.27], [12.4, -0.49, 17.27], [2.48, 2.38, 17.28], [3.29, 5.25, 17.28], [9.09, 6.68, 17.27], [4.55, 0.24, 17.29], [5.37, 3.11, 17.32], [6.18, 5.98, 17.28], [6.6, -1.9, 17.27], [7.44, 0.97, 17.28], [9.49, -1.18, 17.27], [-4.03, 8.56, 1.44], [-0.03, 1.55, 1.44], [-1.39, 3.88, 1.44], [-2.69, 6.26, 1.43], [-1.33, 8.58, 1.45], [2.66, 1.56, 1.42], [1.3, 3.86, 1.44], [-0.0, 6.21, 1.49], [1.38, 8.52, 1.44], [5.39, 1.55, 1.41], [4.01, 3.87, 1.41], [2.7, 6.18, 1.45], [4.04, 8.52, 1.44], [8.06, 1.54, 1.41], [6.7, 3.9, 1.4], [5.38, 6.23, 1.41], [-2.68, 7.77, 3.61], [1.34, 0.79, 3.62], [-0.03, 3.11, 3.61], [-1.36, 5.44, 3.64], [0.0, 7.76, 3.64], [4.03, 0.8, 3.62], [2.68, 3.11, 3.62], [1.34, 5.43, 3.64], [2.69, 7.75, 3.64], [6.71, 0.78, 3.62], [5.38, 3.12, 3.58], [4.04, 5.42, 3.62], [5.38, 7.76, 3.62], [9.4, 0.78, 3.62], [8.04, 3.11, 3.62], [6.72, 5.44, 3.62], [-1.34, 6.99, 5.83], [2.69, 0.02, 5.83], [1.35, 2.32, 5.83], [-0.01, 4.67, 5.83], [1.32, 6.97, 5.85], [5.39, -0.0, 5.81], [4.01, 2.32, 5.84], [2.67, 4.66, 5.81], [4.03, 6.99, 5.82], [8.07, 0.01, 5.82], [6.71, 2.34, 5.81], [5.36, 4.66, 5.81], [6.71, 7.0, 5.81], [10.74, 0.0, 5.82], [9.41, 2.34, 5.81], [8.05, 4.68, 5.81], [1.38, 8.56, 7.98], [4.07, -0.75, 7.98], [1.34, 3.86, 7.98], [2.69, 6.18, 7.97], [5.38, 1.57, 8.01], [4.01, 3.84, 8.01], [5.35, 6.2, 8.01], [9.41, -0.78, 8.01], [8.06, 1.58, 8.01], [6.69, 3.9, 8.01], [8.02, 6.23, 7.97], [12.11, -0.74, 8.02], [10.75, 1.56, 8.01], [9.36, 3.9, 7.96], [1.24, 5.44, 10.05], [0.06, 7.69, 10.06], [4.11, 0.76, 10.26], [2.63, 3.08, 10.27], [3.98, 5.38, 10.28], [2.72, 7.68, 10.24], [6.78, 0.77, 10.29], [5.37, 3.11, 10.3], [6.7, 5.51, 10.28], [5.4, 7.78, 10.3], [9.41, 0.75, 10.3], [8.04, 3.19, 10.26], [-1.29, 5.54, 10.03], [-2.62, 7.84, 10.25], [1.31, 0.8, 10.28], [-0.09, 3.14, 10.25], [2.7, 1.54, 8.0]], "top_of_the_easiest_route_A": [[9.93, 3.37, 18.46], [12.0, 1.18, 18.49], [2.04, 4.05, 18.47], [14.06, -0.97, 18.46], [4.16, 1.89, 18.52], [4.92, 4.77, 18.52], [-0.01, 6.21, 18.44], [6.21, -0.24, 18.47], [7.03, 2.67, 18.52], [7.85, 5.52, 18.47], [8.24, -2.38, 18.46], [9.1, 0.5, 18.49], [11.13, -1.67, 18.49], [8.7, 2.19, 19.66], [10.74, 0.0, 19.64], [11.54, 2.84, 19.67], [12.8, -2.11, 19.67], [2.91, 0.68, 19.66], [3.64, 3.53, 19.66], [9.51, 5.06, 19.66], [4.99, -1.45, 19.66], [5.87, 1.4, 19.66], [6.59, 4.39, 19.66], [1.61, 5.72, 19.66], [7.88, -0.72, 19.67], [4.5, 6.45, 19.66], [-0.01, 6.21, 21.76], [3.95, -0.75, 21.79], [2.63, 1.65, 21.8], [1.39, 3.95, 21.79], [2.73, 6.26, 21.79], [6.63, -0.76, 21.79], [5.28, 1.58, 21.92], [4.09, 3.95, 21.92], [5.47, 6.21, 21.8], [9.43, -0.79, 21.76], [8.0, 1.46, 21.8], [6.73, 3.8, 21.92], [8.09, 6.13, 21.79], [12.08, -0.73, 21.76], [10.71, 1.54, 21.76], [9.42, 3.81, 21.79], [7.4, 7.13, 12.38], [9.52, 4.95, 12.39], [4.88, -1.4, 12.39], [0.85, 2.87, 12.39], [1.72, 5.79, 12.4], [7.83, -0.66, 12.39], [2.86, 0.74, 12.36], [3.71, 3.62, 12.45], [4.57, 6.48, 12.4], [10.74, 0.01, 12.41], [5.74, 1.47, 12.4], [6.6, 4.27, 12.41], [8.67, 2.13, 12.34], [-1.67, 6.66, 13.54], [0.44, 4.56, 13.54], [1.21, 7.44, 13.54], [2.49, 2.39, 13.6], [3.31, 5.28, 13.6], [9.48, -1.16, 13.57], [4.52, 0.25, 13.57], [5.36, 3.11, 13.61], [6.18, 5.96, 13.6], [12.39, -0.49, 13.56], [7.42, 0.99, 13.57], [8.26, 3.81, 13.56], [10.34, 1.69, 13.56], [7.84, 5.49, 14.77], [9.92, 3.35, 14.77], [-0.01, 6.22, 14.75], [11.99, 1.2, 14.78], [2.06, 4.07, 14.78], [2.88, 6.95, 14.78], [3.29, -0.95, 14.77], [4.13, 1.91, 14.78], [4.94, 4.78, 14.79], [11.14, -1.67, 14.79], [6.18, -0.22, 14.76], [7.02, 2.64, 14.78], [9.08, 0.5, 14.78], [9.5, 5.02, 16.01], [11.58, 2.87, 16.02], [1.64, 5.74, 16.02], [2.89, 0.71, 16.03], [3.71, 3.58, 16.05], [4.53, 6.46, 16.04], [4.95, -1.43, 16.01], [5.78, 1.44, 16.04], [6.6, 4.3, 16.04], [12.8, -2.15, 16.02], [7.84, -0.7, 16.02], [8.68, 2.17, 16.03], [10.74, 0.01, 16.02], [8.26, 3.84, 17.28], [10.34, 1.68, 17.26], [0.41, 4.54, 17.27], [12.39, -0.48, 17.26], [2.48, 2.38, 17.28], [3.29, 5.26, 17.29], [9.09, 6.68, 17.27], [4.55, 0.24, 17.28], [5.37, 3.11, 17.32], [6.18, 5.98, 17.28], [6.6, -1.9, 17.27], [7.44, 0.97, 17.28], [9.49, -1.18, 17.27], [-4.04, 8.56, 1.42], [-0.03, 1.54, 1.42], [-1.39, 3.88, 1.44], [-2.7, 6.25, 1.44], [-1.34, 8.58, 1.45], [2.66, 1.56, 1.41], [1.31, 3.86, 1.44], [-0.02, 6.21, 1.49], [1.38, 8.5, 1.43], [5.39, 1.55, 1.41], [4.02, 3.86, 1.41], [2.71, 6.16, 1.45], [4.05, 8.52, 1.42], [8.07, 1.53, 1.4], [6.7, 3.9, 1.41], [5.38, 6.22, 1.41], [-2.7, 7.78, 3.63], [1.34, 0.78, 3.62], [-0.02, 3.1, 3.62], [-1.36, 5.43, 3.63], [0.0, 7.76, 3.63], [4.03, 0.8, 3.63], [2.69, 3.1, 3.62], [1.34, 5.41, 3.62], [2.7, 7.74, 3.62], [6.72, 0.76, 3.58], [5.38, 3.09, 3.61], [4.04, 5.4, 3.62], [5.38, 7.75, 3.62], [9.4, 0.76, 3.61], [8.05, 3.1, 3.58], [6.7, 5.42, 3.63], [-1.36, 6.99, 5.79], [2.69, 0.01, 5.82], [1.35, 2.32, 5.81], [-0.02, 4.65, 5.79], [1.34, 6.97, 5.79], [5.38, 0.01, 5.81], [4.07, 2.3, 5.87], [2.68, 4.64, 5.8], [4.03, 6.94, 5.81], [8.07, -0.03, 5.78], [6.76, 2.29, 5.76], [5.4, 4.61, 5.89], [6.7, 6.97, 5.82], [10.75, -0.01, 5.82], [9.42, 2.34, 5.79], [8.04, 4.65, 5.81], [-0.04, 6.22, 7.94], [4.05, -0.74, 7.97], [2.72, 1.54, 8.02], [1.26, 3.85, 7.98], [2.64, 6.2, 7.98], [6.72, -0.74, 7.96], [3.91, 3.9, 8.04], [5.37, 6.16, 8.03], [9.41, -0.84, 8.01], [8.14, 1.5, 7.95], [8.01, 6.24, 7.97], [12.08, -0.76, 8.02], [10.76, 1.56, 8.02], [9.3, 3.91, 7.96], [1.22, 5.39, 10.15], [0.04, 7.78, 10.12], [4.09, 0.82, 10.21], [2.58, 3.07, 10.3], [3.93, 5.41, 10.3], [2.69, 7.71, 10.24], [6.73, 0.81, 10.21], [5.28, 3.17, 10.39], [6.67, 5.53, 10.29], [5.37, 7.8, 10.31], [9.37, 0.75, 10.3], [7.93, 3.21, 10.15], [-1.42, 5.53, 10.13], [-2.66, 7.89, 10.26], [1.27, 0.82, 10.3], [-0.18, 3.11, 10.26], [6.02, 2.71, 8.02]]}, "notes_on_the_results": {"doubts": ["For Mo in place of Rh, with one Rh vacancy, at the interface: the host can rebuild around it into a structure that is 0.36 eV lower in r²SCAN, at the relaxations' settings. That was set aside, so its forms here are only metastable, and a route through rebuilt ones might have a lower top."]}, "run_times": ["search for forms and paths on the learned potential PET-MAD, 16 runs (107 to 187 atoms): 2 to 2,682 s each on 8 vCPUs (AMD EPYC, Intel Xeon).", "search for forms and paths on the learned potential PET-MAD, 2 runs (186 to 188 atoms): 3,313 to 11,970 s each on 16 vCPUs (AMD EPYC).", "force constants on the learned potential PET-MAD, from which DFT's optimiser starts, 16 runs (186 to 187 atoms): 79 to 461 s each on 8 vCPUs (AMD EPYC, Intel Xeon).", "r²SCAN relaxations of forms, paths and saddles in the DFT code, 17 runs (186 to 187 atoms): 15 to 142 s each on one H100.", "r²SCAN single point, with a search for lower electronic states, in the DFT code, 15 runs (107 to 187 atoms): 37 to 126 s each on one H100.", "PBEsol stresses of the perfect crystal, for its lattice, in the DFT code (1 atoms): 6 s on 16 vCPUs (AMD EPYC).", "PBEsol single point, with a search for lower electronic states, in the DFT code, 9 runs (107 to 187 atoms): 22 to 47 s each on one H100.", "RPBE stresses of the perfect crystal, for its lattice, in the DFT code (1 atoms): 5 s on 16 vCPUs (AMD EPYC).", "RPBE single point, with a search for lower electronic states, in the DFT code, 10 runs (107 to 187 atoms): 24 to 78 s each on one H100.", "r²SCAN single point, with a search for lower electronic states, in the DFT code (187 atoms): 116 s on one H200.", "PBEsol single point, with a search for lower electronic states, in the DFT code, 2 runs (108 to 187 atoms): 21 to 75 s each on one H200.", "r²SCAN relaxations of forms, paths and saddles in the DFT code, 6 runs (107 to 108 atoms): 284 to 749 s each on 8 vCPUs (AMD EPYC 9755).", "RPBE single point, with a search for lower electronic states, in the DFT code (108 atoms): 22 s on one H200."]}